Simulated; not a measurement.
{"property": "local vibrational modes of a defect", "host": "quartz-type GeO₂", "formula": "GeO2", "defect": "Hf on a site of Ge paired with an interstitial H", "symbol": "Hf_Ge–H_i", "charge": "+1", "space_group_of_the_host": "P3_121", "series": ["Local modes of an interstitial H paired with another defect, in quartz-type GeO₂", "Local modes of Hf_Ge–H_i in quartz-type GeO₂, by charge", "Local modes of Hf_Ge–H_i(+1) across hosts"], "method": "Every value is calculated by DFT, and not measured, in the plane-wave PAW program VASP 6.6.1, and is in the meta-GGA r²SCAN unless it's under another method's name. The cell has 72 sites, on the lattice of r²SCAN in our DFT code, with one mean-value k-point, a cutoff of 500 eV and the PAW files Ge_d, H_GW, Hf_sv_GW and O_GW_new. Its charge has a uniform background, and its forces no correction for that. Each run began with a rough one in PBEsol, from neutral atoms, whose mismatch in charge can set off a BRMIX warning there. The form and spin that it starts from were the lowest at this charge in HSE06, in a search of many sites, shapes and spins in our DFT code, on an earlier build, in which this charge is stable for some Fermi levels. That leaves out states whose carrier spreads into the host's bands. Such a search misses a lower form in about 4% of cases. r²SCAN relaxed that start, and moved the light atom (H#1) by ±0.02 Å along three axes. The other force constants began as the perfect supercell's in r²SCAN, with guessed springs for new bonds. Those that a local mode needs were then calculated, by further moves along it, until at least 95% of it lay along calculated moves. That analysis is by our own code. To compare methods, the screened hybrid HSE06 and the GGAs PBEsol and RPBE were each set to relax the defect in that cell, and to move it there along the highest of those modes, up to three (only the highest of a degenerate set), allowing for a small change in their shape. All keep that one lattice. Each method's own would change its values. A stretch's anharmonic levels solve Schrödinger's equation on r²SCAN's curve along that mode alone. That leaves out its coupling to bends, rotation and the neighbours' own motion, which matters most for H between two atoms or in a strong hydrogen bond. There is no dispersion term, spin–orbit coupling, temperature or zero-point expansion of the lattice.", "lab_check": "For modes of H, r²SCAN passed a check against 43 measured lines, mostly stretches, in Si, Ge, III–V and II–VI compounds and oxides. Taking the anharmonic fundamental where one is given, it was 3.3% off on average and 12% at worst, and its changes between defects in one host were 15% off, with the right sign in all 61 that were over 3%. Ten of those stretches have only a harmonic value, which was 5% too high on average. With the same anharmonic shifts, HSE06 was about 4% off (mostly too high), PBEsol 6% (mostly too low) and RPBE 3%. Over both H and heavier atoms, 45 isotope shifts were 4.6% off. Most of the measured lines were read in abstracts, reviews and tables, and no mode in a gap of the host's bands was among them.", "known_error": "In 95 defects in oxides, nitrides and other crystals with wide gaps, a cell of about twice this size changed local modes by 0.5% on average and 2.6% at most, but for one that relaxed otherwise. A 2×2×2 k-mesh changed those of about 120 defects by 0.2% on average and 3% at most. Harder PAW files at 950 eV changed 115 defects' modes by 0.5% on average and 7% at most. Moving every atom changed three defects' by at most 0.2%. A mode near a band's edge can count as local in one cell and not in another, and one can be missed if it's weakly localised, above all in a gap, or if it lies mostly on a displaced neighbour. Under 1,000 cm⁻¹ HSE06's values, which come from its forces, are now and then rough. ", "definitions": "A local mode here lies outside the perfect crystal's phonon bands (over 1% above their top, or in a gap and 2.5% clear of them), and has at least 30% of its kinetic energy on the light atoms and their neighbours. The defect's other atoms may have modes of their own, which are given apart, and only where they were calculated and lie over 2% above the bands. The point group is that of the atoms within about 3 Å of the defect, to 0.05 Å. Modes that it makes degenerate are given as one, at their mean, since the cell's shape and its k-points can split them, and can lower the point group too. Wavenumbers are harmonic unless they're called anharmonic, and are for each element's commonest isotope. Whether a mode shows in infrared absorption or Raman scattering isn't calculated. A light atom's force constants and own wavenumbers are with every other atom held, along its three principal axes, and aren't lines of a spectrum. Its quartiles are those of the wavenumbers among which its kinetic energy along that axis is shared once all atoms move. Inside the host's bands these are rough, since they rest mostly on the perfect crystal's force constants, and are no sharp lines. A small v is a vacancy.", "notes": ["The perfect host's force constants were calculated with the PAW file Ge_d_GW in place of Ge_d."], "structure_in_r²SCAN": {"shape": "One Hf lies on a 4-fold site of Ge, with 4 O at 1.91 to 2.09 Å. One H lies between the sites, with 1 O at 1.01 Å. Those two atoms are 2.79 Å apart.", "point_group": "C1", "atoms_Å": {"H#1": "0.000 0.000 0.000", "O#2": "-0.441 0.088 0.906", "Hf#3": "0.517 0.783 2.623", "O#4": "0.504 -0.331 -1.506", "Ge#5": "-2.228 0.284 0.586"}, "largest_force_left_eV/Å": 0.006}, "electrons_in_r²SCAN": {"net_spin_μB": 0, "least_gap_within_one_spin_at_the_k_point_eV": 4.58, "energies_of_other_net_spins_above_it_unrelaxed_eV": {"2 μB": 4.57}}, "top_of_the_host's_phonon_bands_in_r²SCAN": "985 cm⁻¹, from the force constants of a perfect cell of 126 sites. Those lack the long-range field of the longest longitudinal optical waves, which may lie higher, or in a gap. Without that field a gap among the optical bands can also close, and a mode in it then isn't listed.", "local_modes": [{"r²SCAN_wavenumber_cm⁻¹": 2856, "degeneracy": 1, "lies": "190% above the host's phonon bands", "motion": "It mainly stretches O#2–H#1.", "shares_of_its_kinetic_energy": {"H#1": 0.93, "O#2": 0.07}, "moves_for_a_longest_of_1": {"H#1": "0.50 -0.10 -0.86", "O#2": "-0.03 0.01 0.06"}, "changes_of_bonds_with_those_moves": {"H#1–O#2": 1.06}, "direction_of_H#1's_move": "30° from the c axis", "isotopes_in_r²SCAN": [{"change": "D in place of H at H#1", "wavenumber_cm⁻¹": 2088, "shift_cm⁻¹": -767.6, "ratio_of_H's_to_D's": 1.368}, {"change": "¹⁸O in place of ¹⁶O at O#2", "wavenumber_cm⁻¹": 2846, "shift_cm⁻¹": -10.3}], "anharmonic_in_r²SCAN": {"fundamental_cm⁻¹": "not given, as the stretch pulls on the neighbours too hard for one coordinate to describe it, which makes its harmonic value rough too", "change_in_O#2–H#1_in_Å_and_energy_in_eV": ["-0.283 2.874", "-0.142 0.445", "0.000 0.000", "0.142 0.183", "0.283 0.456", "0.425 0.622", "0.566 0.684", "0.708 0.822"]}, "by_method_cm⁻¹": {"r²SCAN": 2856, "HSE06": 2970, "PBEsol": 2404, "RPBE": 2717}, "methods'_range_as_%_of_their_mean": 20.7}, {"r²SCAN_wavenumber_cm⁻¹": 1256, "degeneracy": 1, "lies": "27% above the host's phonon bands", "motion": "H#1 moves across its bond to O#2: a bend, or wag.", "shares_of_its_kinetic_energy": {"H#1": 0.92, "O#2": 0.07}, "moves_for_a_longest_of_1": {"H#1": "-0.86 0.18 -0.47", "O#2": "0.04 0.00 0.06"}, "direction_of_H#1's_move": "62° from the c axis", "isotopes_in_r²SCAN": [{"change": "D in place of H at H#1", "no_value": "It then mixes with other modes, or no longer counts as local."}, {"change": "¹⁸O in place of ¹⁶O at O#2", "wavenumber_cm⁻¹": 1251, "shift_cm⁻¹": -4.5}], "by_method_cm⁻¹": {"r²SCAN": 1256, "HSE06": 1286, "PBEsol": 1275, "RPBE": 1254}, "methods'_range_as_%_of_their_mean": 2.5}, {"r²SCAN_wavenumber_cm⁻¹": 649, "degeneracy": 1, "lies": "in the gap between the host's phonon bands, from 613 to 855 cm⁻¹, but so near them that the longest longitudinal optical waves, which the cell lacks, may reach it", "motion": "It's mostly a motion of other atoms, with under a tenth of its kinetic energy on H#1.", "shares_of_its_kinetic_energy": {"O#2": 0.76, "Ge#5": 0.09, "H#1": 0.05}, "moves_for_a_longest_of_1": {"H#1": "-0.84 -0.44 -0.31", "O#2": "-0.89 0.01 -0.35", "O#4": "0.05 -0.02 -0.01", "Ge#5": "0.15 0.01 0.00"}, "isotopes_in_r²SCAN": [{"change": "D in place of H at H#1", "no_value": "It then mixes with other modes, or no longer counts as local."}, {"change": "¹⁸O in place of ¹⁶O at O#2", "no_value": "It then mixes with other modes, or no longer counts as local."}], "by_method_cm⁻¹": {"r²SCAN": 649, "HSE06": 653, "PBEsol": 631, "RPBE": 612}, "methods'_range_as_%_of_their_mean": 6.4}], "light_atoms_in_r²SCAN": [{"atom": "H#1", "neighbours_Å": {"O#2": 1.011}, "nearest_N_O_or_F_that_it_faces": "O#4, at 1.62 Å from it and 2.62 Å from O#2, with an angle of 170° at the H", "principal_axes": [{"axis": "-0.50 0.10 0.86", "force_constant_eV/Å²": 28.3, "own_wavenumber_cm⁻¹": 2762, "quartiles_cm⁻¹": [2860, 2860, 2860]}, {"axis": "0.84 -0.18 0.51", "force_constant_eV/Å²": 5.48, "own_wavenumber_cm⁻¹": 1216, "quartiles_cm⁻¹": [1260, 1260, 1260]}, {"axis": "-0.21 -0.98 0.00", "force_constant_eV/Å²": 2.79, "own_wavenumber_cm⁻¹": 868, "quartiles_cm⁻¹": [860, 890, 890]}], "harmonic_zero_point_energy_saved_by_D_meV": 86}], "bonds_by_method_Å": {"H#1–O#2": {"r²SCAN": 1.011, "HSE06": 1.005, "PBEsol": 1.048, "RPBE": 1.022}, "H#1···O#4": {"r²SCAN": 1.623, "HSE06": 1.635, "PBEsol": 1.517, "RPBE": 1.585}}, "host_crystal": {"primitive_cell_Å": ["4.9873 0.0000 0.0000", "-2.4936 4.3191 0.0000", "0.0000 0.0000 5.6746"], "supercell_matrices": {"72 sites": [[-1, -2, -1], [1, 2, -1], [2, 0, 1]]}}, "run_times": ["r²SCAN relaxation, force constants and local modes, in VASP, in the small cell (73 atoms): 2,502 s on 16 vCPUs (AMD EPYC).", "HSE06 relaxation and displacements, in VASP, in the small cell (73 atoms): 4,477 s on 32 vCPUs (Intel Xeon).", "PBEsol relaxation and displacements, in VASP, in the small cell (73 atoms): 856 s on 16 vCPUs (Intel Xeon).", "RPBE relaxation and displacements, in VASP, in the small cell (73 atoms): 998 s on 16 vCPUs (AMD EPYC).", "r²SCAN single point at another spin, in VASP, in the small cell (73 atoms): 292 s on 16 vCPUs (AMD EPYC)."]}